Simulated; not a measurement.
{"formula": "Zr5In3S", "space_group": "P6_3/mcm", "property": "Bader charges", "method": {"name": "r²SCAN, with Bader's analysis of the density", "program": "our DFT code", "known_error": "In our tests on over 100 crystals, our DFT code's and VASP's mean charges of an element differed by 0.01 e in the median, and by about 0.3 e at most, in perchlorates, where our DFT code's match a calculation with all the electrons."}, "notes": ["Sites are numbered by element in the order of the structure's list, and are given only where an element's atoms differ by 0.05 e or more.", "A Bader charge is not an oxidation state: in a salt it's usually smaller, and in an alloy it also counts how the atoms share the space.", "Our own script averages the atoms' charges, and gives any maximum of the density on a bond between two like atoms of a non-metal or metalloid to those atoms.", "Electrons between the atoms, as in an electride, count as an atom's unless the density has a maximum there."], "values": {"mean_charges_e": {"Zr": 1.21, "In": -1.5, "S": -1.54}, "charges_of_unlike_sites_e": {"Zr1": 1.01, "Zr2": 1.34}, "mean_basin_volumes_Å3": {"Zr": 17.3, "In": 28.8, "S": 19.9}}, "structure": {"cell": {"a": 8.565, "c": 6.07}, "sites": [["Zr", "4d", "1/3", "2/3", 0], ["Zr", "6g", 0.2468, 0, 0.25], ["In", "6g", 0.6014, 0, 0.25], ["S", "2b", 0, 0, 0]], "relaxed_in": "r²SCAN", "starting_structure": "a guess, made by putting other elements into another crystal's structure, and relaxing or resizing it with learned potentials"}, "ground_state": {"method": "r²SCAN", "program": "our DFT code", "energy_above_hull_meV_per_atom": 0, "magnetic_order": "none"}, "run_times": {"this_property": ["Our DFT code, r²SCAN single point with Bader charges (18 atoms, 288 k-points): 40 s on 4 vCPUs (AMD EPYC)."]}}